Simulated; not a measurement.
{"series": "Wet etching by OH⁻, with 6 further water molecules: MH–H with two M′H₃ groups", "what_changes": "the elements M and M′", "about": "These values are gathered from the members' own records, and the series may have further members that aren't given here. A pair of members is compared in the methods that have both. The methods disagree on it if two put it in opposite orders, each by more than any stated margin, and it's otherwise too close to tell if one is within that margin. Signs are counted likewise. A percentage is null where the mean size is within the margin. Agreement between methods doesn't show that they're right.", "quantities": [{"quantity": "the free-energy barrier at 25 °C, in kJ/mol, as the largest rise from the separate reactants, their complex or an intermediate", "methods_and_checks": ["Each cluster is a free molecule, whose name gives the bond that breaks after a dash, or as atoms 1 and 2 of its SMILES, and one step's rate isn't a film's etch rate. The functionals' values are def2-TZVPD single points by PySCF 2.15.1, in SMD water unless another continuum is named, on B3LYP-D4's structures, which a learned potential proposed, and with B3LYP-D4's vibrations. Any CCSD(T) is Psi4 1.11's DLPNO, with MP2's correction to the basis limit and ωB97M-V's solvation. The separate reactants are the cluster alone, and the etchant with its waters, each at 1 mol/L but for water, which is pure. Every method's barrier is along the path whose top is the lowest found by ωB97M-V, though it may start from a minimum beside that path, and every method's highest free energy is on that same path, which needn't be the lowest by the other methods. These calculations missed their check against measurements. ωB97M-V's barriers are 13 kJ/mol (17%) off on average for molecules in water, and order 49 of 53 clearly different pairs rightly, but its differences are about as far off as the measured ones are large. Against films' etch rates it's 27 kJ/mol (30%) off for Si, Ge and their compounds, and 44 (54%) too low for metals' oxides. It orders only 24 of 35 clear pairs of films rightly, and wrongly makes nitride faster than silica in dilute HF, and Ge slower than Si in H₂O₂.", "Water's own path also runs in such a bath, so a barrier above water's doesn't mean that this etchant slows the step."], "members": [{"member": "SiH(SiH₃)₂–H", "note": "Associative.", "ωB97M-V": 76.2, "PBE0-D3(BJ)": 68.6, "r²SCAN-D4": 64.1, "LC-ωPBE-D3(BJ)": 78.6, "ωB97M-V in C-PCM": 74.6}, {"member": "GeH(GeH₃)₂–H", "note": "Direct.", "ωB97M-V": 124.0, "PBE0-D3(BJ)": 126.1, "r²SCAN-D4": 123.3, "LC-ωPBE-D3(BJ)": 132.5, "ωB97M-V in C-PCM": 127.3}], "agreement": {"margin": 4.0, "all methods": {"on_each_member's_sign": {"agree": 2, "disagree": 0}, "on_each_pair's_order": {"agree": 1, "disagree": 0}}, "PBE0-D3(BJ) against ωB97M-V": {"on_each_member's_sign": {"agree": 2, "disagree": 0}, "on_each_pair's_order": {"agree": 1, "disagree": 0}, "mean_difference": -2.75, "mean_absolute_difference_as_percent_of_the_mean_size": 4.8, "mean_absolute_difference_in_changes_between_members_as_percent_of_their_mean_size": 20.3}, "r²SCAN-D4 against ωB97M-V": {"on_each_member's_sign": {"agree": 2, "disagree": 0}, "on_each_pair's_order": {"agree": 1, "disagree": 0}, "mean_difference": -6.4, "mean_absolute_difference_as_percent_of_the_mean_size": 6.4, "mean_absolute_difference_in_changes_between_members_as_percent_of_their_mean_size": 23.8}, "LC-ωPBE-D3(BJ) against ωB97M-V": {"on_each_member's_sign": {"agree": 2, "disagree": 0}, "on_each_pair's_order": {"agree": 1, "disagree": 0}, "mean_difference": 5.45, "mean_absolute_difference_as_percent_of_the_mean_size": 5.4, "mean_absolute_difference_in_changes_between_members_as_percent_of_their_mean_size": 12.8}, "ωB97M-V in C-PCM against ωB97M-V": {"on_each_member's_sign": {"agree": 2, "disagree": 0}, "on_each_pair's_order": {"agree": 1, "disagree": 0}, "mean_difference": 0.85, "mean_absolute_difference_as_percent_of_the_mean_size": 2.4, "mean_absolute_difference_in_changes_between_members_as_percent_of_their_mean_size": 10.3}}}, {"quantity": "the path's highest free energy above the separate reactants at 25 °C, in kJ/mol", "methods_and_checks": ["Each cluster is a free molecule, whose name gives the bond that breaks after a dash, or as atoms 1 and 2 of its SMILES, and one step's rate isn't a film's etch rate. The functionals' values are def2-TZVPD single points by PySCF 2.15.1, in SMD water unless another continuum is named, on B3LYP-D4's structures, which a learned potential proposed, and with B3LYP-D4's vibrations. Any CCSD(T) is Psi4 1.11's DLPNO, with MP2's correction to the basis limit and ωB97M-V's solvation. The separate reactants are the cluster alone, and the etchant with its waters, each at 1 mol/L but for water, which is pure. Every method's barrier is along the path whose top is the lowest found by ωB97M-V, though it may start from a minimum beside that path, and every method's highest free energy is on that same path, which needn't be the lowest by the other methods. These calculations missed their check against measurements. ωB97M-V's barriers are 13 kJ/mol (17%) off on average for molecules in water, and order 49 of 53 clearly different pairs rightly, but its differences are about as far off as the measured ones are large. Against films' etch rates it's 27 kJ/mol (30%) off for Si, Ge and their compounds, and 44 (54%) too low for metals' oxides. It orders only 24 of 35 clear pairs of films rightly, and wrongly makes nitride faster than silica in dilute HF, and Ge slower than Si in H₂O₂.", "Water's own path also runs in such a bath, so a barrier above water's doesn't mean that this etchant slows the step."], "members": [{"member": "SiH(SiH₃)₂–H", "ωB97M-V": 76.2, "PBE0-D3(BJ)": 68.6, "r²SCAN-D4": 64.1, "LC-ωPBE-D3(BJ)": 78.6, "ωB97M-V in C-PCM": 74.6}, {"member": "GeH(GeH₃)₂–H", "ωB97M-V": 124.0, "PBE0-D3(BJ)": 126.1, "r²SCAN-D4": 123.3, "LC-ωPBE-D3(BJ)": 132.5, "ωB97M-V in C-PCM": 127.3}], "agreement": {"margin": 4.0, "all methods": {"on_each_member's_sign": {"agree": 2, "disagree": 0}, "on_each_pair's_order": {"agree": 1, "disagree": 0}}, "PBE0-D3(BJ) against ωB97M-V": {"on_each_member's_sign": {"agree": 2, "disagree": 0}, "on_each_pair's_order": {"agree": 1, "disagree": 0}, "mean_difference": -2.75, "mean_absolute_difference_as_percent_of_the_mean_size": 4.8, "mean_absolute_difference_in_changes_between_members_as_percent_of_their_mean_size": 20.3}, "r²SCAN-D4 against ωB97M-V": {"on_each_member's_sign": {"agree": 2, "disagree": 0}, "on_each_pair's_order": {"agree": 1, "disagree": 0}, "mean_difference": -6.4, "mean_absolute_difference_as_percent_of_the_mean_size": 6.4, "mean_absolute_difference_in_changes_between_members_as_percent_of_their_mean_size": 23.8}, "LC-ωPBE-D3(BJ) against ωB97M-V": {"on_each_member's_sign": {"agree": 2, "disagree": 0}, "on_each_pair's_order": {"agree": 1, "disagree": 0}, "mean_difference": 5.45, "mean_absolute_difference_as_percent_of_the_mean_size": 5.4, "mean_absolute_difference_in_changes_between_members_as_percent_of_their_mean_size": 12.8}, "ωB97M-V in C-PCM against ωB97M-V": {"on_each_member's_sign": {"agree": 2, "disagree": 0}, "on_each_pair's_order": {"agree": 1, "disagree": 0}, "mean_difference": 0.85, "mean_absolute_difference_as_percent_of_the_mean_size": 2.4, "mean_absolute_difference_in_changes_between_members_as_percent_of_their_mean_size": 10.3}}}]}